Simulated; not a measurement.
{"formula": "CoPtSi4", "space_group": "R-3m", "property": "orbital make-up of the electronic states", "method": {"name": "r²SCAN, with Löwdin's projections of the states", "program": "our DFT code", "known_error": "In our tests on 61 crystals, our DFT code and VASP agreed within 0.05 eV on a centre and 1 point on a share nine times in ten, but another choice of orbitals often changes a share by 10 to 60% of itself, and typically moves a centre by 0.1 eV, or by 0.3 for an early metal's d and 0.7 for a metal's p."}, "notes": ["Our DFT code projects the states on free atoms' orbitals, made orthogonal by Löwdin's method, and our own script averages over energy, so counts and shares are approximate.", "A shell's centre is the mean energy of the middle 80% of its filled states, over all its element's atoms, and its marks are the means around their 10% and 90% points. Its count includes its share of the bonds, so a formally empty shell has one too.", "Energies are from the Fermi level, and states are counted down to −12 eV, or −17 for Si 3p. A shell may have gaps between its marks, so its centre is a mean and needn't be a level. Weight in a distant band can pull a mark far out, and the centre too.", "Densities of states are of both spins, and are converged to about 5%, except beside narrow peaks and in dips. Those at the Fermi level are averaged over about 0.1 eV, so beside a steep edge they take in its tail.", "The rest of the states lies in shells that aren't named, such as most elements' outer s, or in no orbital, as between the atoms. Most metals' empty p shells aren't projected on, so their neighbours' counts and shares take in part of that weight.", "These states are calculated without spin–orbit coupling, which would split Pt 5d."], "structure": {"cell": {"a": 3.861, "c": 19.682}, "sites": [["Co", "3a", 0, 0, 0], ["Pt", "3b", 0, 0, 0.5], ["Si", "6c", 0, 0, 0.1146], ["Si", "6c", 0, 0, 0.3699]], "relaxed_in": "r²SCAN", "starting_structure": "a guess, made by putting other elements into another crystal's structure, and relaxing or resizing it with learned potentials"}, "values": {"filled_shells": {"Co 3d": {"electrons_per_atom": 8.1, "centre_eV": -2.63, "lower_mark_eV": -4.9, "upper_mark_eV": -1.2}, "Pt 5d": {"electrons_per_atom": 8.9, "centre_eV": -5.35, "lower_mark_eV": -8.0, "upper_mark_eV": -2.9}, "Si 3p": {"electrons_per_atom": 2.7, "centre_eV": -4.89, "lower_mark_eV": -9.8, "upper_mark_eV": -1.1}}, "states_at_the_fermi_level_per_eV_per_atom": 0.17, "mean_states_per_eV_per_atom_in_ranges_from_the_fermi_level": {"−1.5 to 0 eV": 0.42, "−0.3 to 0 eV": 0.21, "0 to 0.3 eV": 0.15, "0 to 1.5 eV": 0.21}, "shares_at_the_fermi_level_percent": {"Si 3p": 50, "Co 3d": 19, "Pt 5d": 8, "the rest": 23}, "states_at_the_fermi_level_per_eV_per_atom_of_its_element": {"Co 3d": 0.19, "Pt 5d": 0.083, "Si 3p": 0.13}}, "ground_state": {"method": "r²SCAN", "program": "our DFT code", "energy_above_hull_meV_per_atom": 0, "magnetic_order": "none"}, "notes_on_the_results": {"notes": ["Within 1.5 eV of the Fermi level the density of states, per eV and atom and averaged over about 0.1 eV, is highest (0.71) at −1.40 eV. Within 1.5 eV of the Fermi level it is lowest (0.12) at +0.85 eV."]}, "run_times": {"this_property": ["Our DFT code, r²SCAN single point with density of states (6 atoms, 11×11×11 k-mesh, 20×20×20 k-mesh for the density of states): 17 s on 16 vCPUs (AMD EPYC)."]}}